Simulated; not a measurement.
{"series": "Thermal ALD on NbSi₂(10-12) from Nb(CH3O)5", "what_changes": "the co-reactant", "about": "These values are gathered from the members' own records, and the series may have further members that aren't given here. A pair of members is compared in the methods that have both. The methods disagree on it if two put it in opposite orders, each by more than any stated margin, and it's otherwise too close to tell if one is within that margin. Signs are counted likewise. A percentage is null where the mean size is within the margin. Agreement between methods doesn't show that they're right.", "quantities": [{"quantity": "the width of the film's window of self-limited growth up to 400 °C, in K (25 for each temperature in it)", "methods_and_checks": ["Our own mean-field simulations of thermal ALD on one face of the film, every 25 °C from 50 to 650 °C, with rate constants from plane-wave DFT: rev-vdW-DF2's structures and vibrations, and each functional's single points. Doses are 10 Pa of the precursor for 2 s and 100 Pa of each co-reactant for 10 s. optB88-vdW is close kin to rev-vdW-DF2, and RPBE has no dispersion, which can give a molecule a false barrier to landing. The model has only the film's own surface and buries free carbon only where a quantity says so, so it can miss the decomposition that ends a real window. It assumes that by-products never return, so that an uphill cycle can run, that a dose of Si or B limits itself, and that just one layer of a compound film can react in a cycle, and mixes freely. It also assumes that H and a co-reactant's own species don't crowd the precursor's, though in DFT's layers they do. Many windows rest on that, so a note gives rev-vdW-DF2's value with shared crowding where it differs. Each cycle has its own list of steps, whose choice can change a carbon-bearing precursor's growth hundreds of times, and decide whether there is any. A full layer can jam, since a step's products need their whole size in it, which can give a false lack of growth. Growth can be very sensitive to those sizes: making one residue 7% smaller cut one cycle's a hundredfold, and giving fragments that differ only in H their own sizes, in place of one, moved some onsets by over 200 K, in several functionals alike. Growth counts as the film's where it's near its composition, the precursor doesn't go on depositing with its residues, and no one foreign solid stays favoured, with over one atom a nm² of its foreign elements on the face, through all the doses (in unlimited growth, the precursor's) of the last cycle, or of most of the last ones where they swing. One usually is after some dose, so a real film may be impure. Growth doesn't count as self-limited where a longer dose of the precursor, or of a co-reactant with Al or Zn, was found to raise the deposit steeply, to several layers. All four functionals put every checked deposition from a halide, a carbonyl or RuO4 too far uphill, by about half of its enthalpy's mean size, so a lack of growth, or etching, may be false even where they agree. This model missed our pass mark against published processes (70% of each outcome right, and temperatures within 50 K, better than guessing their median and 75% in order). So did an earlier version, whose cases guided its changes. It ran at its own doses, on flat faces, and is fitted to no case, but wasn't built blind to any. Growth counted, self-limited or not, at any temperature that the paper tried, unless one foreign solid stayed favoured. The figures are rev-vdW-DF2's. Its new cases are too few for a pass. Of 6 processes that grew the metal, it grew it in 3, but all of those are just old cases with one more dose. In 6 that grew an oxide or a nitride, it grew no metal, but nothing else either. For 7 precursors, its temperatures of decomposition were a mean 219 K from the published ones (42% of the absolute temperature; +162 K with its sign), or 120 K (23%; +40 K) if their carbon can become graphite, against 85 K for guessing their median. Many of the published ones are only upper bounds, and one is disputed. On the old cases, which are no test of the changes, it grew the metal in 19 of the 24 that did (RPBE in 4, and rev-vdW-DF2 in 2 if every adsorbate crowds every other), and wrongly in 3 of the 11 that didn't. It was off by 78 K (16%; +58 K) in 18 lowest reported temperatures of growth, against 47 K for guessing, and by 267 K (50%; +255 K) in 8 of decomposition, or 126 K (24%; +37 K) with graphite, against 86 K. Temperatures outside 50 to 650 °C count as those ends, and without graphite 9 of the 15 precursors didn't decompose below 650 °C. Most of the processes that grew the metal burn the ligands of Ru, Rh or Ir, and none confirms the model's growth from a chloride, or of a silicide or an aluminide. The model also missed our pass mark on published processes for Co, Cu, Ni, Pt, W and four nitrides, with no silicide or aluminide among them. They were listed beforehand, but the model was then changed after runs on closely related cycles, and a few weren't calculated. In rev-vdW-DF2 it grew the metal in 13 of 15 that did (7 if every adsorbate crowds every other, and 4 in RPBE), though two of those were only a Cu precursor's own decomposition. The count stayed at 13 until more of nitrogen's steps were added, which made it 14, but that came after these results had been seen, so the gain is no test. It grew the metal in just 2 of 12 more that had been set aside as poorer tests. It grew a conducting nitride in 2 of 10 that did, and only from 450 °C. Of 28 that gave an oxide, another nitride or nothing, it wrongly grew the conductor in 11 (4 with that crowding), and nothing in 14. With O₂ or O₃ as the only co-reactant, all 12 processes of Co, Cu, Ni and W really gave oxides, but it gave the metal in 7. It was off by a mean 122 K (23% of the absolute temperature; +89 K with its sign) in 11 lowest reported temperatures of growth, most of all on the nitrides, against 79 K for guessing their median. In 11 temperatures of decomposition, many only bounds and none on Cu or Ni, it was off by 264 K (51%; +264 K), or 135 K (26%; +84 K) with graphite, against 66 K. Those figures count as 650 °C the 2 that didn't grow below that, and the 7 that didn't decompose (1 with graphite)."], "members": [{"member": "Si2Cl6 and then H2", "note": "The precursor's carbon has no sink in the model's main runs, so any that stays shuts the face, and limits the growth by assumption. A lack of deposition by the precursor alone, or a window's upper end, is therefore no sign that it's stable. In the other limit, if its carbon can also become graphite with no barrier, which may be too easy, the precursor alone still stops up to 650 °C in rev-vdW-DF2. Other residues, or fragments that don't reach bare C, can still shut the face, so that is no sign of stability either. Near or below the simulated amounts of O* and Si*, DFT's layers rebuild the face or react, so their saturation is unsure, and a real face may go on reacting.", "rev-vdW-DF2": 0.0, "r²SCAN+rVV10": 0.0, "optB88-vdW": 0.0, "RPBE": 0.0}, {"member": "Si2H6", "note": "The precursor's carbon has no sink in the model's main runs, so any that stays shuts the face, and limits the growth by assumption. A lack of deposition by the precursor alone, or a window's upper end, is therefore no sign that it's stable. In the other limit, if its carbon can also become graphite with no barrier, which may be too easy, the precursor alone still stops up to 650 °C in rev-vdW-DF2. Other residues, or fragments that don't reach bare C, can still shut the face, so that is no sign of stability either. Near or below the simulated amounts of O* and Si*, DFT's layers rebuild the face or react, so their saturation is unsure, and a real face may go on reacting.", "rev-vdW-DF2": 0.0, "r²SCAN+rVV10": 0.0, "optB88-vdW": 0.0, "RPBE": 0.0}, {"member": "Si3H8", "note": "The precursor's carbon has no sink in the model's main runs, so any that stays shuts the face, and limits the growth by assumption. A lack of deposition by the precursor alone, or a window's upper end, is therefore no sign that it's stable. In the other limit, if its carbon can also become graphite with no barrier, which may be too easy, the precursor alone still stops up to 650 °C in rev-vdW-DF2. Other residues, or fragments that don't reach bare C, can still shut the face, so that is no sign of stability either. Near or below the simulated amounts of O* and Si*, DFT's layers rebuild the face or react, so their saturation is unsure, and a real face may go on reacting.", "rev-vdW-DF2": 0.0, "r²SCAN+rVV10": 0.0, "optB88-vdW": 0.0, "RPBE": 0.0}, {"member": "SiCl4 and then H2", "note": "The precursor's carbon has no sink in the model's main runs, so any that stays shuts the face, and limits the growth by assumption. A lack of deposition by the precursor alone, or a window's upper end, is therefore no sign that it's stable. In the other limit, if its carbon can also become graphite with no barrier, which may be too easy, the precursor alone still stops up to 650 °C in rev-vdW-DF2. Other residues, or fragments that don't reach bare C, can still shut the face, so that is no sign of stability either. Near or below the simulated amounts of O* and Si*, DFT's layers rebuild the face or react, so their saturation is unsure, and a real face may go on reacting.", "rev-vdW-DF2": 0.0, "r²SCAN+rVV10": 0.0, "optB88-vdW": 0.0, "RPBE": 0.0}, {"member": "SiH2Cl2", "note": "The precursor's carbon has no sink in the model's main runs, so any that stays shuts the face, and limits the growth by assumption. A lack of deposition by the precursor alone, or a window's upper end, is therefore no sign that it's stable. In the other limit, if its carbon can also become graphite with no barrier, which may be too easy, the precursor alone still stops up to 650 °C in rev-vdW-DF2. Other residues, or fragments that don't reach bare C, can still shut the face, so that is no sign of stability either. Near or below the simulated amounts of Cl* and O*, DFT's layers rebuild the face or react, so their saturation is unsure, and a real face may go on reacting.", "rev-vdW-DF2": 0.0, "r²SCAN+rVV10": 0.0, "optB88-vdW": 0.0, "RPBE": 0.0}, {"member": "SiH2I2", "note": "The precursor's carbon has no sink in the model's main runs, so any that stays shuts the face, and limits the growth by assumption. A lack of deposition by the precursor alone, or a window's upper end, is therefore no sign that it's stable. In the other limit, if its carbon can also become graphite with no barrier, which may be too easy, the precursor alone still stops up to 650 °C in rev-vdW-DF2. Other residues, or fragments that don't reach bare C, can still shut the face, so that is no sign of stability either. Near or below the simulated amounts of O* and Si*, DFT's layers rebuild the face or react, so their saturation is unsure, and a real face may go on reacting.", "rev-vdW-DF2": 0.0, "r²SCAN+rVV10": 0.0, "optB88-vdW": 0.0, "RPBE": 0.0}, {"member": "SiH3CH3", "note": "The precursor's carbon has no sink in the model's main runs, so any that stays shuts the face, and limits the growth by assumption. A lack of deposition by the precursor alone, or a window's upper end, is therefore no sign that it's stable. In the other limit, if its carbon can also become graphite with no barrier, which may be too easy, the precursor alone still stops up to 650 °C in rev-vdW-DF2. Other residues, or fragments that don't reach bare C, can still shut the face, so that is no sign of stability either. Near or below the simulated amounts of O* and Si*, DFT's layers rebuild the face or react, so their saturation is unsure, and a real face may go on reacting.", "rev-vdW-DF2": 0.0, "r²SCAN+rVV10": 0.0, "optB88-vdW": 0.0, "RPBE": 0.0}, {"member": "SiH3Cl", "note": "The precursor's carbon has no sink in the model's main runs, so any that stays shuts the face, and limits the growth by assumption. A lack of deposition by the precursor alone, or a window's upper end, is therefore no sign that it's stable. In the other limit, if its carbon can also become graphite with no barrier, which may be too easy, the precursor alone still stops up to 650 °C in rev-vdW-DF2. Other residues, or fragments that don't reach bare C, can still shut the face, so that is no sign of stability either. Near or below the simulated amounts of O*, Si* and SiCl*, DFT's layers rebuild the face or react, so their saturation is unsure, and a real face may go on reacting.", "rev-vdW-DF2": 0.0, "r²SCAN+rVV10": 0.0, "optB88-vdW": 0.0, "RPBE": 0.0}, {"member": "SiH3N(CH3)2", "note": "The precursor's carbon has no sink in the model's main runs, so any that stays shuts the face, and limits the growth by assumption. A lack of deposition by the precursor alone, or a window's upper end, is therefore no sign that it's stable. In the other limit, if its carbon can also become graphite with no barrier, which may be too easy, the precursor alone still stops up to 650 °C in rev-vdW-DF2. Other residues, or fragments that don't reach bare C, can still shut the face, so that is no sign of stability either. Near or below the simulated amounts of O* and Si*, DFT's layers rebuild the face or react, so their saturation is unsure, and a real face may go on reacting.", "rev-vdW-DF2": 0.0, "r²SCAN+rVV10": 0.0, "optB88-vdW": 0.0, "RPBE": 0.0}, {"member": "SiH4", "note": "The precursor's carbon has no sink in the model's main runs, so any that stays shuts the face, and limits the growth by assumption. A lack of deposition by the precursor alone, or a window's upper end, is therefore no sign that it's stable. In the other limit, if its carbon can also become graphite with no barrier, which may be too easy, the precursor alone still stops up to 650 °C in rev-vdW-DF2. Other residues, or fragments that don't reach bare C, can still shut the face, so that is no sign of stability either. Near or below the simulated amounts of O* and Si*, DFT's layers rebuild the face or react, so their saturation is unsure, and a real face may go on reacting.", "rev-vdW-DF2": 0.0, "r²SCAN+rVV10": 0.0, "optB88-vdW": 0.0, "RPBE": 0.0}, {"member": "SiH4 and then H2", "note": "The precursor's carbon has no sink in the model's main runs, so any that stays shuts the face, and limits the growth by assumption. A lack of deposition by the precursor alone, or a window's upper end, is therefore no sign that it's stable. In the other limit, if its carbon can also become graphite with no barrier, which may be too easy, the precursor alone still stops up to 650 °C in rev-vdW-DF2. Other residues, or fragments that don't reach bare C, can still shut the face, so that is no sign of stability either. Near or below the simulated amounts of O* and Si*, DFT's layers rebuild the face or react, so their saturation is unsure, and a real face may go on reacting.", "rev-vdW-DF2": 0.0, "r²SCAN+rVV10": 0.0, "optB88-vdW": 0.0, "RPBE": 0.0}, {"member": "SiHCl3 and then H2", "note": "The precursor's carbon has no sink in the model's main runs, so any that stays shuts the face, and limits the growth by assumption. A lack of deposition by the precursor alone, or a window's upper end, is therefore no sign that it's stable. In the other limit, if its carbon can also become graphite with no barrier, which may be too easy, the precursor alone still stops up to 650 °C in rev-vdW-DF2. Other residues, or fragments that don't reach bare C, can still shut the face, so that is no sign of stability either. Near or below the simulated amounts of Cl*, O* and Si*, DFT's layers rebuild the face or react, so their saturation is unsure, and a real face may go on reacting.", "rev-vdW-DF2": 0.0, "r²SCAN+rVV10": 0.0, "optB88-vdW": 0.0, "RPBE": 0.0}], "agreement": {"margin": 25.0, "all methods but RPBE": {"on_each_member's_sign": {"agree": 0, "disagree": 0, "too_close_to_tell": 12}, "on_each_pair's_order": {"agree": 0, "disagree": 0, "too_close_to_tell": 66}}, "all methods": {"on_each_member's_sign": {"agree": 0, "disagree": 0, "too_close_to_tell": 12}, "on_each_pair's_order": {"agree": 0, "disagree": 0, "too_close_to_tell": 66}}, "r²SCAN+rVV10 against rev-vdW-DF2": {"on_each_member's_sign": {"agree": 0, "disagree": 0, "too_close_to_tell": 12}, "on_each_pair's_order": {"agree": 0, "disagree": 0, "too_close_to_tell": 66}, "mean_difference": 0.0, "mean_absolute_difference_as_percent_of_the_mean_size": null, "mean_absolute_difference_in_changes_between_members_as_percent_of_their_mean_size": null}, "optB88-vdW against rev-vdW-DF2": {"on_each_member's_sign": {"agree": 0, "disagree": 0, "too_close_to_tell": 12}, "on_each_pair's_order": {"agree": 0, "disagree": 0, "too_close_to_tell": 66}, "mean_difference": 0.0, "mean_absolute_difference_as_percent_of_the_mean_size": null, "mean_absolute_difference_in_changes_between_members_as_percent_of_their_mean_size": null}, "RPBE against rev-vdW-DF2": {"on_each_member's_sign": {"agree": 0, "disagree": 0, "too_close_to_tell": 12}, "on_each_pair's_order": {"agree": 0, "disagree": 0, "too_close_to_tell": 66}, "mean_difference": 0.0, "mean_absolute_difference_as_percent_of_the_mean_size": null, "mean_absolute_difference_in_changes_between_members_as_percent_of_their_mean_size": null}}}]}